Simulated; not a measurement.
{"material": "P6₃/mmc Zr(10-10) on P2₁ HfZrO₄(001) [ferroelectric hafnia (100)]", "family": "metals on semiconductors and insulators", "design": {"substrate": "HfZrO4 P2_1", "film": "Zr", "fit": 1}, "method": "One abrupt interface between two stoichiometric slabs in vacuum, at 0 K, with the film strained to the substrate. Indices are on the axes of each space group's standard setting. Each crystal was relaxed beforehand in r²SCAN+rVV10 in VASP. The learned potential PET-MAD ranked its faces and endings, and with D3 chose the arrangement, and but for magnetic metals and some other magnets set the film's thinning and inner displacements and each slab's far face, which DFT holds as they are. r²SCAN+rVV10 in our DFT code (PAW, 480 eV, dipole correction) relaxed up to 6 Å on each side of the interface, and the same atoms of each slab alone, for up to three pairs of endings. The values are those of the pair with the highest work of separation less the cost of its two cuts, which is the potential's less what the bare slabs gain in DFT. Band edges are those of the unstrained bulk crystals in HSE06, plus any spin–orbit shift from r²SCAN in VASP, lined up by the atoms' potentials in each slab's middle, and followed to the interface along any field there.", "check_against_measurements": {"summary": "The barriers were compared with published measurements on 249 pairs, whatever face was measured and with a pair's two barriers related by its measured gap, and were 0.45 eV off for electrons and 0.53 for holes (root mean square), with the largest misses on wide gaps. Their differences between two substrates under one metal beat predicting none, though for electrons only narrowly without the gaps of over 5 eV, but those between two metals on one substrate didn't: they were 0.44 eV off against 0.38, though 70% of those measured at 0.2 eV or more had the right sign. The works were compared with those of 62 pairs, mostly from liquid drops on ceramics or glass and then raised by 28% (the median by which the solid metals' calculated surface energies exceed their liquids' measured surface tensions), and were 0.76 J/m² too high on average, most of all on nitrides, SiC and diamond, and their differences were worse than predicting none (1.04 against 0.54 J/m²). The dipole is unchecked. Where two metals' barriers were calculated to differ by 0.65 eV or more, the measured difference was typically a third of that, so a ranking of metals is the calculation's, and may not hold in real contacts. The 25 electron barriers that were calculated at 0.6 eV or less, with 1.5 eV or more for holes, were 0.5 eV too low on average. About a fifth of the library was added after this comparison: most of its magnets, ordered alloys and semimetals, every crystal of over 24 atoms, and those with Pr, Nd or a noble gas. Eleven electron barriers with those metals, seven of them Cr's, were then 0.77 eV off, or 0.43 without Cr on BN, which was 2.2 eV too low. Three more were stopped unfinished.", "properties": {"electron barrier": {"bar": "missed, with an error in a change of substrate of 0.63 eV, against a bar of 0.40 and 1.31 for predicting no change", "least_change_taken_as_resolved": "0.65 eV"}, "hole barrier": {"bar": "missed, with an error in a change of substrate of 0.80 eV, against a bar of 0.40 and 1.71 for predicting no change", "least_change_taken_as_resolved": "0.8 eV"}}, "failed": {"a barrier's change between two metals on one substrate": "an error of 0.44 eV, against a bar of 0.40 and 0.38 for predicting no change", "work of separation": "an error in a change of 1.04 J/m², against a bar of 0.45 and 0.54 for predicting no change"}}, "known_limit": "Against measurements of liquid metals on crystals with a gap, this method's works of separation did worse than predicting no change. They are those of ideal, clean faces, and can be many times the measured ones, above all on diamond, SiC and nitrides.", "warnings": ["Under this face, HfZrO₄'s ordered cell has planes with unlike shares of Hf and Zr, where a random alloy's are alike. So its bare levels and the values belong to this ordering and ending, and needn't be the alloy's.", "HfZrO₄ is a small ordered cell, which stands for a crystal whose mixed atoms are usually disordered. Its gap and band edges may differ from a random one's by a few tenths of an eV.", "Nothing tests how far the two crystals would react in time, or whether this interface could be grown. Other faces, endings or oxygen contents can give very different values."], "caution": "Some of these results are doubtful; see the notes after them.", "substrate": {"formula": "HfZrO4", "space_group": "P2_1", "lattice_lengths_A": [5.039, 5.06, 5.247], "face": "(001)", "cells_in_the_ending": 1, "outer_planes_before_relaxing": "O, O at 0.5 Å, Hf at 1.0 Å, Hf at 1.4 Å (the cut goes through a plane of O₂, and leaves it partly filled, with O)", "on_the_relaxed_bare_face": "each element's outermost atom lies at a depth of 0.0 Å for O, 0.9 Å for Hf and 3.5 Å for Zr", "hse06_gap_eV": 5.72, "r2scan_rvv10_gap_without_spin_orbit_coupling_eV": 4.6, "spin_orbit_coupling_included": true, "bare_ionisation_energy_eV": 8.74, "bare_electron_affinity_eV": 3.02}, "film": {"formula": "Zr", "space_group": "P6_3/mmc", "lattice_lengths_A": [3.236, 3.236, 5.14], "face": "(10-10)", "cells_in_the_ending": 1, "outer_planes_before_relaxing": "Zr, Zr at 0.9 Å, Zr at 2.8 Å", "note": "The lattice lengths are the unstrained crystal's, and the bare levels the strained film's.", "bare_work_function_eV": 3.86}, "fit": "3 cells of Zr(10-10) on 2 of HfZrO₄(001), with [0001] along [010], in 51.0 Å² and 126 atoms; the film is strained by +3.8% and −1.6% in the plane and −1.2% along its normal", "values": {"electron_barrier_eV": 1.19, "hole_barrier_eV": 4.53, "work_of_separation_J_per_m2": 2.64, "shortest_distance_across_A": 2.06, "interface_dipole_eV": -0.35}, "standard_errors": {"work_of_separation_J_per_m2": 0.02, "electron_barrier_eV": 0.12, "hole_barrier_eV": 0.12, "interface_dipole_eV": 0.2, "shortest_distance_across_A": 0.04}, "definitions": {"electron_barrier_eV": "The substrate's conduction edge less the Fermi level.", "hole_barrier_eV": "The Fermi level less the substrate's valence edge.", "work_of_separation_J_per_m2": "The energy to part the interface into two relaxed slabs, with the film still strained.", "shortest_distance_across_A": "The shortest distance between an atom of the substrate and one of the film.", "interface_dipole_eV": "How far joining raises the film's levels against the substrate's, from where a common vacuum level puts them.", "standard_errors": "Rough allowances for tied endings, a field in a slab, charge in r²SCAN's bands or a semimetal's gap on the k-mesh. They aren't statistical, and leave out the method's own error."}, "search": ["the learned potential PET-MAD, with D3's dispersion, relaxed 32 placings of 2 pairs of endings, and has a work of separation of 2.59 J/m² for this one", "HfZrO₄ ends, before relaxing and in one cell of its face, in O, O at 0.5 Å, Hf at 1.0 Å, Hf at 1.4 Å (the cut goes through a plane of O₂, and leaves it partly filled, with O)", "Zr ends, before relaxing and in one cell of its face, in Zr, Zr at 0.9 Å, Zr at 2.8 Å", "HfZrO₄'s indices are on its ordered cell's axes, and its (001) is the (100) face of its parent ferroelectric hafnia"], "other_endings": ["in the same DFT with HfZrO₄ ending in O, O at 0.5 Å, Zr at 1.1 Å, Zr at 1.4 Å (the cut goes through a plane of O₂, and leaves it partly filled, with O), which ranks 0.03 J/m² behind: electron barrier 0.94 eV, hole barrier 4.78 eV, dipole +0.06 eV and work of separation 2.61 J/m², with a bare ionisation energy of 8.58 eV for HfZrO₄ and Zr–O nearest across (its joined cell's furthest atom, of Zr, moved 1.01 Å)", "another pair of endings ties with the first, in this ranking or in the potential's alone, so its values could have come first"], "bonding": "shortest distance across 2.06 Å (Zr–O, the film's atom first); contacts within 1.17 times their covalent radii and 0.7 Å of both atoms' shortest: Zr–O 15.7 per nm² at 2.06–2.50 Å, Zr–Hf 3.9 per nm² at 2.98–3.58 Å", "structure": {"cell_A": [[0.0, 5.06, 0.0], [-10.079, 0.0, 0.0], [0.0, 0.0, 48.0]], "symbols": "O O Zr Zr O O O O Hf Hf O O O O Zr Zr O O O O Hf Hf O O O O Zr Zr O O O O Hf Hf O O O O Zr Zr O O O O Hf Hf O O O O Zr Zr O O O O Hf Hf O O O O Zr Zr O O O O Hf Hf O O O O Zr Zr O O O O Hf Hf O O O O Zr Zr O O O O Hf Hf O O Zr Zr Zr Zr Zr Zr Zr Zr Zr Zr Zr Zr Zr Zr Zr Zr Zr Zr Zr Zr Zr Zr Zr Zr Zr Zr Zr Zr Zr Zr", "substrate_atoms": 96, "positions_from_the_learned_potential_A": [[-5.07, 1.25, 7.2], [-2.49, 3.94, 7.37], [-1.22, 2.53, 8.16], [-3.82, 0.05, 8.31], [-2.75, 1.61, 9.01], [-0.08, 3.79, 9.28], [-0.12, 1.27, 9.8], [-2.73, 4.19, 10.13], [-3.84, 2.53, 10.73], [-1.18, 0.02, 11.05], [-2.21, 1.75, 11.63], [-4.85, 3.79, 12.04], [-4.86, 1.27, 12.35], [-2.15, 4.36, 12.84], [-1.18, 2.51, 13.37], [-3.86, 5.04, 13.7], [-2.9, 1.83, 14.23], [-0.2, 3.78, 14.77], [-0.21, 1.25, 14.94], [-2.87, 4.34, 15.47], [-3.88, 2.52, 15.99], [-1.17, 5.05, 16.33], [-2.18, 1.8, 16.85], [-4.84, 3.78, 17.37], [-4.85, 1.25, 17.54], [-2.14, 4.36, 18.09], [-1.18, 2.51, 18.62], [-3.86, 5.04, 18.95], [-2.9, 1.83, 19.48], [-0.2, 3.78, 20.02], [-0.21, 1.25, 20.19], [-2.87, 4.34, 20.72], [-3.87, 2.52, 21.24], [-1.17, 5.05, 21.57], [-2.18, 1.8, 22.1], [-4.86, 3.78, 22.64], [-4.86, 1.24, 22.83], [-2.17, 4.34, 23.37], [-1.21, 2.5, 23.85], [-3.88, 5.03, 24.17], [-2.93, 1.8, 24.69], [-0.17, 3.76, 25.26], [-0.19, 1.21, 25.55], [-2.84, 4.28, 26.04], [-3.89, 2.51, 26.43], [-1.17, 4.96, 26.85], [-2.25, 1.64, 27.22], [-4.96, 3.7, 27.82], [-0.03, 1.25, 7.2], [-7.53, 3.94, 7.37], [-6.26, 2.53, 8.16], [-8.86, 0.05, 8.31], [-7.79, 1.61, 9.01], [-5.12, 3.79, 9.28], [-5.16, 1.27, 9.8], [-7.77, 4.19, 10.13], [-8.88, 2.53, 10.73], [-6.22, 0.02, 11.05], [-7.25, 1.75, 11.63], [-9.89, 3.79, 12.04], [-9.9, 1.27, 12.35], [-7.18, 4.36, 12.84], [-6.22, 2.51, 13.37], [-8.9, 5.04, 13.7], [-7.94, 1.83, 14.23], [-5.24, 3.78, 14.77], [-5.25, 1.25, 14.94], [-7.91, 4.34, 15.47], [-8.91, 2.52, 15.99], [-6.21, 5.05, 16.33], [-7.22, 1.8, 16.85], [-9.88, 3.78, 17.37], [-9.89, 1.25, 17.54], [-7.18, 4.36, 18.09], [-6.22, 2.51, 18.62], [-8.9, 5.04, 18.95], [-7.94, 1.83, 19.48], [-5.24, 3.78, 20.02], [-5.24, 1.25, 20.19], [-7.9, 4.34, 20.72], [-8.91, 2.52, 21.24], [-6.21, 5.05, 21.57], [-7.22, 1.8, 22.1], [-9.89, 3.78, 22.65], [-9.89, 1.25, 22.85], [-7.22, 4.34, 23.39], [-6.22, 2.51, 23.84], [-8.92, 5.04, 24.19], [-7.89, 1.79, 24.78], [-5.23, 3.78, 25.25], [-5.28, 1.23, 25.52], [-7.93, 4.34, 26.13], [-8.9, 2.56, 26.41], [-6.19, 0.0, 26.87], [-7.38, 1.76, 27.6], [-0.12, 3.44, 27.99], [-3.86, 4.75, 40.8], [-2.18, 2.22, 40.1], [-2.17, 4.75, 38.21], [-0.49, 2.22, 37.45], [-3.84, 4.75, 35.52], [-2.16, 2.22, 34.66], [-2.24, 4.78, 32.61], [-0.45, 2.24, 31.97], [-3.98, 4.78, 29.51], [-1.91, 2.13, 29.17], [-7.22, 4.75, 40.8], [-5.54, 2.22, 40.1], [-5.53, 4.75, 38.21], [-3.85, 2.22, 37.45], [-7.2, 4.75, 35.52], [-5.52, 2.22, 34.66], [-5.43, 4.76, 32.7], [-3.88, 2.26, 31.7], [-7.23, 4.64, 30.41], [-5.79, 2.18, 29.18], [-0.5, 4.75, 40.8], [-8.9, 2.22, 40.1], [-8.89, 4.75, 38.21], [-7.21, 2.22, 37.45], [-0.48, 4.75, 35.52], [-8.88, 2.22, 34.66], [-8.96, 4.75, 32.8], [-7.21, 2.17, 32.1], [-0.49, 4.72, 29.96], [-8.85, 2.13, 29.37]], "relaxed_positions_A": [[-5.07, 1.25, 7.2], [-2.49, 3.94, 7.37], [-1.22, 2.53, 8.16], [-3.82, 0.05, 8.31], [-2.75, 1.61, 9.01], [-0.08, 3.79, 9.28], [-0.12, 1.27, 9.8], [-2.73, 4.19, 10.13], [-3.84, 2.53, 10.73], [-1.18, 0.02, 11.05], [-2.21, 1.75, 11.63], [-4.85, 3.79, 12.04], [-4.86, 1.27, 12.35], [-2.15, 4.36, 12.84], [-1.18, 2.51, 13.37], [-3.86, 5.04, 13.7], [-2.9, 1.83, 14.23], [-0.2, 3.78, 14.77], [-0.21, 1.25, 14.94], [-2.87, 4.34, 15.47], [-3.88, 2.52, 15.99], [-1.17, 5.05, 16.33], [-2.18, 1.8, 16.85], [-4.84, 3.78, 17.37], [-4.85, 1.25, 17.54], [-2.14, 4.36, 18.09], [-1.18, 2.51, 18.62], [-3.86, 5.04, 18.95], [-2.9, 1.83, 19.48], [-0.2, 3.78, 20.02], [-0.21, 1.25, 20.19], [-2.87, 4.34, 20.72], [-3.87, 2.52, 21.24], [-1.17, 5.05, 21.57], [-2.18, 1.8, 22.1], [-4.85, 3.78, 22.61], [-4.85, 1.24, 22.81], [-2.16, 4.35, 23.34], [-1.21, 2.51, 23.87], [-3.87, 5.03, 24.21], [-2.93, 1.82, 24.67], [-0.17, 3.8, 25.21], [-0.17, 1.25, 25.51], [-2.86, 4.32, 26.01], [-3.9, 2.52, 26.48], [-1.16, 5.0, 26.81], [-2.2, 1.71, 27.17], [-4.9, 3.79, 27.8], [-0.03, 1.25, 7.2], [-7.53, 3.94, 7.37], [-6.26, 2.53, 8.16], [-8.86, 0.05, 8.31], [-7.79, 1.61, 9.01], [-5.12, 3.79, 9.28], [-5.16, 1.27, 9.8], [-7.77, 4.19, 10.13], [-8.88, 2.53, 10.73], [-6.22, 0.02, 11.05], [-7.25, 1.75, 11.63], [-9.89, 3.79, 12.04], [-9.9, 1.27, 12.35], [-7.18, 4.36, 12.84], [-6.22, 2.51, 13.37], [-8.9, 5.04, 13.7], [-7.94, 1.83, 14.23], [-5.24, 3.78, 14.77], [-5.25, 1.25, 14.94], [-7.91, 4.34, 15.47], [-8.91, 2.52, 15.99], [-6.21, 5.05, 16.33], [-7.22, 1.8, 16.85], [-9.88, 3.78, 17.37], [-9.89, 1.25, 17.54], [-7.18, 4.36, 18.09], [-6.22, 2.51, 18.62], [-8.9, 5.04, 18.95], [-7.94, 1.83, 19.48], [-5.24, 3.78, 20.02], [-5.24, 1.25, 20.19], [-7.9, 4.34, 20.72], [-8.91, 2.52, 21.24], [-6.21, 5.05, 21.57], [-7.22, 1.8, 22.1], [-9.88, 3.79, 22.61], [-9.89, 1.26, 22.82], [-7.19, 4.36, 23.36], [-6.19, 2.51, 23.87], [-8.88, 5.08, 24.2], [-7.9, 1.85, 24.74], [-5.23, 3.76, 25.22], [-5.27, 1.21, 25.52], [-7.94, 4.42, 26.1], [-8.91, 2.61, 26.41], [-6.21, 0.08, 26.97], [-7.35, 1.85, 27.53], [-0.05, 3.49, 27.95], [-3.75, 4.84, 40.81], [-2.07, 2.31, 40.1], [-2.06, 4.84, 38.22], [-0.38, 2.31, 37.46], [-3.73, 4.83, 35.52], [-2.05, 2.3, 34.67], [-2.12, 4.82, 32.6], [-0.33, 2.26, 31.93], [-3.9, 4.81, 29.5], [-1.8, 2.15, 29.14], [-7.11, 4.84, 40.81], [-5.43, 2.31, 40.1], [-5.42, 4.84, 38.22], [-3.74, 2.31, 37.46], [-7.09, 4.83, 35.52], [-5.41, 2.3, 34.67], [-5.33, 4.84, 32.7], [-3.75, 2.29, 31.7], [-7.21, 4.86, 30.39], [-5.71, 2.25, 29.19], [-0.39, 4.84, 40.81], [-8.79, 2.31, 40.1], [-8.78, 4.84, 38.22], [-7.1, 2.31, 37.46], [-0.37, 4.83, 35.52], [-8.77, 2.3, 34.67], [-8.84, 4.85, 32.84], [-7.12, 2.32, 32.09], [-0.39, 4.71, 29.84], [-8.74, 2.12, 29.35]], "largest_force_eV_per_A": 0.05}, "notes_on_the_results": {"warnings": ["HfZrO₄'s bare levels, and so the dipole, are those of its partly filled plane, and may be far from a real surface's. So may the line-up, where the crystals hardly bond."]}, "run_times": ["structure search with the learned potential PET-MAD and D3 (126 atoms): 214 s on 16 vCPUs (AMD EPYC).", "r²SCAN+rVV10 potentials and edges of a bulk crystal in our DFT code (12 atoms): 9 s on 16 vCPUs (AMD EPYC).", "HSE06 band edges of a bulk crystal in our DFT code (12 atoms): 15 s on 16 vCPUs (Intel Xeon).", "r²SCAN+rVV10 relaxation of a slab in our DFT code, 5 runs (30 to 126 atoms): 50 to 929 s each on 16 vCPUs (AMD EPYC, Intel Xeon).", "r²SCAN+rVV10 single point of a slab in our DFT code, 5 runs (30 to 126 atoms): 23 to 520 s each on 16 vCPUs (AMD EPYC)."]}